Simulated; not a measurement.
{"material": "P-62m SrP(10-10) on I4/mmm Rb₂HgO₂(001)", "family": "junctions of semiconductors and insulators", "design": {"substrate": "Rb2HgO2", "film": "SrP", "fit": 1}, "method": "One abrupt interface between two stoichiometric slabs in vacuum, at 0 K, with the film strained to the substrate. Indices are on the axes of each space group's standard setting. Each crystal was relaxed beforehand in r²SCAN+rVV10 in VASP. The learned potential PET-MAD ranked its faces and endings, and with D3 chose the arrangement, and but for magnetic metals and some other magnets set the film's thinning and inner displacements and each slab's far face, which DFT holds as they are. r²SCAN+rVV10 in our DFT code (PAW, 480 eV, dipole correction) relaxed up to 6 Å on each side of the interface, and the same atoms of each slab alone, for up to three pairs of endings. The values are those of the pair with the highest work of separation less the cost of its two cuts, which is the potential's less what the bare slabs gain in DFT. Band edges are those of the unstrained bulk crystals in HSE06, plus any spin–orbit shift from r²SCAN in VASP, lined up by the atoms' potentials in each slab's middle, and followed to the interface along any field there.", "check_against_measurements": {"summary": "The valence offsets were compared with published measurements on 103 pairs, whatever face was measured, and the conduction offsets on 40, many of them derived from measured gaps. They were 0.91 and 0.93 eV off (root mean square). Half of the valence offsets were within 0.38 eV, but 19 missed by over 1 eV, and the worst by 3.9 eV. Sorted afterwards, those with a face that is said to be made neutral by a partly filled plane, or with a warning of a field, did no better than predicting no change, and those with a gap of over 6 eV were about 1.2 eV off. The work and the dipole are unchecked. About a fifth of the library was added after this comparison: most of its magnets, ordered alloys and semimetals, every crystal of over 24 atoms, and those with Pr, Nd or a noble gas.", "properties": {"valence offset": {"bar": "missed, with a mean error in a change of 0.92 eV, against a bar of 0.35 and 1.76 for predicting no change", "least_change_taken_as_resolved": "0.95 eV"}, "conduction offset": {"bar": "missed, with a mean error in a change of 0.70 eV, against a bar of 0.35 and 1.42 for predicting no change", "least_change_taken_as_resolved": "0.95 eV"}}}, "known_limit": "Our DFT code often warns that a k-mesh, which is shifted off Γ, lacks the crystal's symmetry. For 107 bulk crystals with that warning, the HSE06 gaps were within 0.1 eV of VASP's. Its effect on the slabs is untested.", "warnings": ["Nothing tests how far the two crystals would react in time, or whether this interface could be grown. Other faces, endings or oxygen contents can give very different values."], "caution": "Some of these results are doubtful; see the notes after them.", "substrate": {"formula": "Rb2HgO2", "space_group": "I4/mmm", "lattice_lengths_A": [4.087, 4.087, 14.263], "face": "(001)", "cells_in_the_ending": 1, "outer_planes_before_relaxing": "Rb, O at 0.4 Å, Hg at 2.4 Å", "on_the_relaxed_bare_face": "each element's outermost atom lies at a depth of 0.0 Å for Rb, 0.4 Å for O and 2.4 Å for Hg", "hse06_gap_eV": 3.39, "r2scan_rvv10_gap_without_spin_orbit_coupling_eV": 2.46, "spin_orbit_coupling_included": true, "bare_ionisation_energy_eV": 3.67, "bare_electron_affinity_eV": 0.28}, "film": {"formula": "SrP", "space_group": "P-62m", "lattice_lengths_A": [8.055, 8.055, 6.027], "face": "(10-10)", "cells_in_the_ending": 1, "outer_planes_before_relaxing": "SrP₂, Sr at 0.4 Å, Sr₂P₂ at 2.5 Å", "on_the_relaxed_bare_face": "each element's outermost atom lies at a depth of 0.0 Å for Sr and 0.1 Å for P", "note": "The lattice lengths are the unstrained crystal's, and the bare levels the strained film's.", "hse06_gap_eV": 1.14, "r2scan_rvv10_gap_without_spin_orbit_coupling_eV": 0.73, "spin_orbit_coupling_included": true, "bare_ionisation_energy_eV": 3.3, "bare_electron_affinity_eV": 2.16}, "fit": "2 cells of SrP(10-10) on 6 of Rb₂HgO₂(001), with [1-210] along [010], in 100.2 Å² and 186 atoms; the film is strained by +1.7% and +1.5% in the plane and −1.1% along its normal", "values": {"valence_offset_eV": 3.07, "conduction_offset_eV": 0.81, "work_of_separation_J_per_m2": 0.46, "shortest_distance_across_A": 2.5, "interface_dipole_eV": 2.69, "alignment": "staggered (type II), with the lower conduction edge in Rb₂HgO₂ and the higher valence edge in SrP"}, "standard_errors": {"valence_offset_eV": 0.1, "conduction_offset_eV": 0.1, "interface_dipole_eV": 0.1}, "definitions": {"valence_offset_eV": "The film's valence edge less the substrate's.", "conduction_offset_eV": "The film's conduction edge less the substrate's.", "work_of_separation_J_per_m2": "The energy to part the interface into two relaxed slabs, with the film still strained.", "shortest_distance_across_A": "The shortest distance between an atom of the substrate and one of the film.", "interface_dipole_eV": "How far joining raises the film's levels against the substrate's, from where a common vacuum level puts them.", "standard_errors": "Rough allowances for tied endings, a field in a slab, charge in r²SCAN's bands or a semimetal's gap on the k-mesh. They aren't statistical, and leave out the method's own error."}, "search": ["the learned potential PET-MAD, with D3's dispersion, relaxed 32 placings, and has a work of separation of 0.63 J/m² for this one", "Rb₂HgO₂ ends, before relaxing and in one cell of its face, in Rb, O at 0.4 Å, Hg at 2.4 Å", "SrP ends, before relaxing and in one cell of its face, in SrP₂, Sr at 0.4 Å, Sr₂P₂ at 2.5 Å"], "other_endings": [], "bonding": "shortest distance across 2.50 Å (Sr–O, the film's atom first); contacts within 1.17 times their covalent radii and 0.7 Å of both atoms' shortest: Sr–O 5.0 per nm² at 2.50–2.76 Å, P–Rb 10.0 per nm² at 3.19–3.72 Å, Sr–Rb 3.0 per nm² at 3.20–3.29 Å", "structure": {"cell_A": [[8.174, 0.0, 0.0], [0.0, 12.262, 0.0], [0.0, 0.0, 60.48]], "symbols": "Rb O Hg O Rb Rb O Hg O Rb Rb O Hg O Rb Rb O Hg O Rb Rb O Hg O Rb Rb O Hg O Rb Rb O Hg O Rb Rb O Hg O Rb Rb O Hg O Rb Rb O Hg O Rb Rb O Hg O Rb Rb O Hg O Rb Rb O Hg O Rb Rb O Hg O Rb Rb O Hg O Rb Rb O Hg O Rb Rb O Hg O Rb Rb O Hg O Rb Sr P P Sr Sr Sr P P Sr P P Sr Sr P P Sr Sr Sr P P Sr P P Sr Sr P P Sr Sr Sr P P Sr P P Sr Sr P P Sr Sr Sr P P Sr P P Sr Sr P P Sr Sr Sr P P Sr P P Sr Sr P P Sr Sr Sr P P Sr P P Sr Sr P P Sr Sr Sr P P Sr P P Sr Sr P P Sr Sr Sr P P Sr P P Sr", "substrate_atoms": 90, "positions_from_the_learned_potential_A": [[2.05, 2.05, 6.8], [0.01, 0.01, 7.3], [0.0, 0.01, 9.27], [4.09, 4.09, 11.24], [2.04, 2.04, 11.64], [0.0, 0.0, 14.0], [2.04, 2.04, 14.4], [2.04, 2.04, 16.39], [2.04, 2.04, 18.37], [0.0, 0.0, 18.78], [2.04, 2.04, 21.13], [8.17, 12.26, 21.38], [7.88, 0.01, 23.32], [3.84, 4.45, 26.6], [1.61, 1.63, 25.78], [2.05, 6.14, 6.8], [0.01, 4.1, 7.3], [0.0, 4.09, 9.27], [4.09, 8.17, 11.24], [2.04, 6.13, 11.64], [0.0, 4.09, 14.0], [2.04, 6.13, 14.4], [2.04, 6.13, 16.39], [2.04, 6.13, 18.37], [0.0, 4.09, 18.78], [2.04, 6.13, 21.13], [8.11, 4.11, 21.32], [0.24, 4.06, 23.26], [3.78, 8.03, 26.57], [1.56, 6.22, 26.47], [2.05, 10.23, 6.8], [0.01, 8.19, 7.3], [0.0, 8.18, 9.27], [4.09, 12.26, 11.24], [2.04, 10.22, 11.64], [0.0, 8.17, 14.0], [2.04, 10.22, 14.4], [2.04, 10.22, 16.39], [2.04, 10.22, 18.37], [0.0, 8.17, 18.78], [2.04, 10.22, 21.13], [8.13, 8.15, 21.3], [0.14, 8.2, 23.24], [4.21, 0.07, 25.97], [1.59, 10.53, 25.65], [6.14, 2.05, 6.8], [4.1, 0.01, 7.3], [4.09, 0.01, 9.27], [8.17, 4.09, 11.24], [6.13, 2.04, 11.64], [4.09, 0.0, 14.0], [6.13, 2.04, 14.4], [6.13, 2.04, 16.39], [6.13, 2.04, 18.37], [4.09, 0.0, 18.78], [6.13, 2.04, 21.13], [4.18, 12.26, 21.98], [4.23, 0.04, 23.95], [0.49, 4.05, 25.19], [6.32, 2.5, 25.7], [6.14, 6.14, 6.8], [4.1, 4.1, 7.3], [4.09, 4.09, 9.27], [8.17, 8.17, 11.24], [6.13, 6.13, 11.64], [4.09, 4.09, 14.0], [6.13, 6.13, 14.4], [6.13, 6.13, 16.39], [6.13, 6.13, 18.37], [4.09, 4.09, 18.78], [6.13, 6.13, 21.13], [3.77, 4.1, 22.59], [3.72, 4.33, 24.55], [0.28, 8.22, 25.18], [6.73, 6.07, 25.43], [6.14, 10.23, 6.8], [4.1, 8.19, 7.3], [4.09, 8.18, 9.27], [8.17, 12.26, 11.24], [6.13, 10.22, 11.64], [4.09, 8.17, 14.0], [6.13, 10.22, 14.4], [6.13, 10.22, 16.39], [6.13, 10.22, 18.37], [4.09, 8.17, 18.78], [6.13, 10.22, 21.13], [3.88, 8.09, 22.55], [3.77, 7.99, 24.51], [7.64, 0.02, 25.27], [6.26, 9.84, 25.76], [1.37, 0.1, 53.68], [3.55, 2.05, 53.5], [3.55, 10.42, 53.51], [6.23, 9.3, 53.41], [1.93, 9.3, 51.26], [4.72, 0.11, 51.35], [7.66, 1.25, 51.43], [7.65, 11.23, 51.43], [6.41, 9.31, 49.23], [3.61, 2.01, 49.03], [3.56, 10.47, 49.04], [0.97, 0.11, 48.84], [5.06, 0.11, 46.92], [7.7, 2.01, 46.73], [7.65, 10.48, 46.72], [2.32, 9.31, 46.53], [6.06, 9.28, 44.43], [0.65, 0.09, 44.43], [3.54, 1.24, 44.43], [3.62, 11.23, 44.43], [2.32, 9.31, 42.33], [7.7, 2.01, 42.13], [7.65, 10.47, 42.13], [5.05, 0.11, 41.93], [0.97, 0.11, 40.02], [3.61, 2.01, 39.83], [3.56, 10.48, 39.82], [6.41, 9.31, 39.63], [1.98, 9.28, 37.53], [4.74, 0.09, 37.53], [7.62, 1.24, 37.53], [7.7, 11.23, 37.53], [6.41, 9.31, 35.43], [3.61, 2.01, 35.23], [3.56, 10.47, 35.23], [0.97, 0.11, 35.03], [5.06, 0.11, 33.12], [7.7, 2.01, 32.93], [7.65, 10.48, 32.92], [2.31, 9.34, 32.68], [6.05, 9.29, 30.68], [0.72, 0.12, 30.54], [3.63, 1.25, 30.46], [3.65, 11.24, 30.48], [2.43, 9.09, 28.47], [7.81, 2.14, 28.56], [7.84, 10.33, 28.55], [5.42, 0.1, 28.05], [1.37, 6.23, 53.68], [3.55, 8.18, 53.5], [3.55, 4.29, 53.51], [6.23, 3.17, 53.41], [1.93, 3.17, 51.26], [4.72, 6.24, 51.35], [7.66, 7.38, 51.43], [7.65, 5.1, 51.43], [6.41, 3.18, 49.23], [3.61, 8.14, 49.03], [3.56, 4.34, 49.04], [0.97, 6.24, 48.84], [5.06, 6.24, 46.92], [7.7, 8.14, 46.73], [7.65, 4.35, 46.72], [2.32, 3.18, 46.53], [6.06, 3.15, 44.43], [0.65, 6.22, 44.43], [3.54, 7.37, 44.43], [3.62, 5.1, 44.43], [2.32, 3.18, 42.33], [7.7, 8.14, 42.13], [7.65, 4.34, 42.13], [5.05, 6.24, 41.93], [0.97, 6.24, 40.02], [3.61, 8.14, 39.83], [3.56, 4.35, 39.82], [6.41, 3.18, 39.63], [1.98, 3.15, 37.53], [4.74, 6.22, 37.53], [7.62, 7.37, 37.53], [7.7, 5.1, 37.53], [6.41, 3.18, 35.43], [3.61, 8.14, 35.23], [3.56, 4.34, 35.23], [0.97, 6.24, 35.03], [5.06, 6.24, 33.12], [7.7, 8.14, 32.93], [7.65, 4.35, 32.92], [2.31, 3.15, 32.68], [6.03, 3.18, 30.68], [0.6, 6.24, 30.67], [3.56, 7.36, 30.65], [3.55, 5.11, 30.64], [2.41, 3.4, 28.43], [7.68, 8.11, 28.5], [7.65, 4.37, 28.49], [4.98, 6.23, 28.12]], "relaxed_positions_A": [[2.05, 2.05, 6.8], [0.01, 0.01, 7.3], [0.0, 0.01, 9.27], [4.09, 4.09, 11.24], [2.04, 2.04, 11.64], [0.0, 0.0, 14.0], [2.04, 2.04, 14.4], [2.04, 2.04, 16.39], [2.04, 2.04, 18.37], [0.0, 0.0, 18.78], [2.04, 2.04, 21.13], [8.17, 12.26, 21.34], [7.91, 0.02, 23.29], [3.81, 4.39, 26.54], [1.62, 1.67, 25.81], [2.05, 6.14, 6.8], [0.01, 4.1, 7.3], [0.0, 4.09, 9.27], [4.09, 8.17, 11.24], [2.04, 6.13, 11.64], [0.0, 4.09, 14.0], [2.04, 6.13, 14.4], [2.04, 6.13, 16.39], [2.04, 6.13, 18.37], [0.0, 4.09, 18.78], [2.04, 6.13, 21.13], [8.1, 4.1, 21.28], [0.22, 4.07, 23.22], [3.78, 8.05, 26.5], [1.57, 6.21, 26.45], [2.05, 10.23, 6.8], [0.01, 8.19, 7.3], [0.0, 8.18, 9.27], [4.09, 12.26, 11.24], [2.04, 10.22, 11.64], [0.0, 8.17, 14.0], [2.04, 10.22, 14.4], [2.04, 10.22, 16.39], [2.04, 10.22, 18.37], [0.0, 8.17, 18.78], [2.04, 10.22, 21.13], [8.12, 8.15, 21.26], [0.14, 8.2, 23.21], [4.21, 0.05, 25.91], [1.59, 10.54, 25.73], [6.14, 2.05, 6.8], [4.1, 0.01, 7.3], [4.09, 0.01, 9.27], [8.17, 4.09, 11.24], [6.13, 2.04, 11.64], [4.09, 0.0, 14.0], [6.13, 2.04, 14.4], [6.13, 2.04, 16.39], [6.13, 2.04, 18.37], [4.09, 0.0, 18.78], [6.13, 2.04, 21.13], [4.18, 12.27, 21.92], [4.23, 0.03, 23.9], [0.45, 4.06, 25.14], [6.29, 2.53, 25.77], [6.14, 6.14, 6.8], [4.1, 4.1, 7.3], [4.09, 4.09, 9.27], [8.17, 8.17, 11.24], [6.13, 6.13, 11.64], [4.09, 4.09, 14.0], [6.13, 6.13, 14.4], [6.13, 6.13, 16.39], [6.13, 6.13, 18.37], [4.09, 4.09, 18.78], [6.13, 6.13, 21.13], [3.72, 4.12, 22.52], [3.7, 4.3, 24.49], [0.28, 8.23, 25.13], [6.7, 6.1, 25.45], [6.14, 10.23, 6.8], [4.1, 8.19, 7.3], [4.09, 8.18, 9.27], [8.17, 12.26, 11.24], [6.13, 10.22, 11.64], [4.09, 8.17, 14.0], [6.13, 10.22, 14.4], [6.13, 10.22, 16.39], [6.13, 10.22, 18.37], [4.09, 8.17, 18.78], [6.13, 10.22, 21.13], [3.84, 8.13, 22.47], [3.75, 8.03, 24.45], [7.66, 0.03, 25.21], [6.24, 9.83, 25.81], [1.41, 0.09, 53.7], [3.59, 2.04, 53.53], [3.59, 10.41, 53.53], [6.27, 9.29, 53.43], [1.97, 9.29, 51.28], [4.76, 0.1, 51.37], [7.7, 1.24, 51.46], [7.69, 11.22, 51.45], [6.45, 9.3, 49.25], [3.65, 2.0, 49.05], [3.6, 10.46, 49.06], [1.01, 0.1, 48.86], [5.1, 0.1, 46.95], [7.74, 2.0, 46.75], [7.69, 10.47, 46.75], [2.36, 9.3, 46.56], [6.11, 9.27, 44.45], [0.69, 0.08, 44.45], [3.58, 1.23, 44.45], [3.66, 11.22, 44.45], [2.36, 9.3, 42.35], [7.74, 2.0, 42.15], [7.69, 10.46, 42.16], [5.1, 0.1, 41.96], [1.01, 0.1, 40.04], [3.65, 2.0, 39.85], [3.6, 10.47, 39.85], [6.45, 9.3, 39.65], [2.02, 9.27, 37.55], [4.78, 0.08, 37.55], [7.67, 1.23, 37.55], [7.75, 11.22, 37.55], [6.45, 9.3, 35.45], [3.65, 2.0, 35.25], [3.6, 10.46, 35.25], [1.01, 0.1, 35.06], [5.1, 0.1, 33.14], [7.74, 2.0, 32.95], [7.69, 10.47, 32.94], [2.35, 9.32, 32.72], [6.1, 9.28, 30.69], [0.74, 0.1, 30.56], [3.67, 1.23, 30.47], [3.68, 11.22, 30.48], [2.41, 9.08, 28.53], [7.82, 2.1, 28.53], [7.84, 10.34, 28.53], [5.43, 0.08, 28.09], [1.41, 6.22, 53.7], [3.59, 8.17, 53.53], [3.59, 4.28, 53.53], [6.27, 3.16, 53.43], [1.97, 3.16, 51.28], [4.76, 6.23, 51.37], [7.7, 7.37, 51.46], [7.69, 5.09, 51.45], [6.45, 3.17, 49.25], [3.65, 8.13, 49.05], [3.6, 4.33, 49.06], [1.01, 6.23, 48.86], [5.1, 6.23, 46.95], [7.74, 8.13, 46.75], [7.69, 4.34, 46.75], [2.36, 3.17, 46.56], [6.11, 3.14, 44.45], [0.69, 6.22, 44.45], [3.58, 7.36, 44.45], [3.66, 5.09, 44.45], [2.36, 3.17, 42.35], [7.74, 8.13, 42.15], [7.69, 4.33, 42.16], [5.1, 6.23, 41.96], [1.01, 6.23, 40.04], [3.65, 8.13, 39.85], [3.6, 4.34, 39.85], [6.45, 3.17, 39.65], [2.02, 3.14, 37.55], [4.78, 6.22, 37.55], [7.67, 7.36, 37.55], [7.75, 5.09, 37.55], [6.45, 3.17, 35.45], [3.65, 8.13, 35.25], [3.6, 4.33, 35.25], [1.01, 6.23, 35.06], [5.1, 6.23, 33.14], [7.74, 8.13, 32.95], [7.69, 4.34, 32.94], [2.35, 3.14, 32.72], [6.09, 3.16, 30.69], [0.6, 6.23, 30.67], [3.59, 7.35, 30.66], [3.58, 5.1, 30.66], [2.4, 3.39, 28.5], [7.66, 8.07, 28.45], [7.64, 4.37, 28.45], [5.01, 6.22, 28.16]], "largest_force_eV_per_A": 0.027}, "notes_on_the_results": {"warnings": ["The slab of Rb₂HgO₂ carries a field, by which its levels are put 0.63 eV lower at the interface than in its middle. The values are less sure for that.", "The slab of SrP carries a field, by which its levels are put 0.28 eV higher at the interface than in its middle. The values are less sure for that.", "Alone, the slab of SrP has states deep in its gap, as a face that isn't fully reconstructed does. Its bare levels, the dipole and the work may therefore be far from a real surface's, and so may the line-up where the crystals hardly bond."]}, "run_times": ["structure search with the learned potential PET-MAD and D3 (186 atoms): 285 s on 16 vCPUs (AMD EPYC).", "r²SCAN+rVV10 potentials and edges of a bulk crystal in our DFT code, 2 runs (5 to 12 atoms): 5 to 7 s each on 16 vCPUs (AMD EPYC).", "HSE06 band edges of a bulk crystal in our DFT code, 2 runs (5 to 12 atoms): 8 to 15 s each on 16 vCPUs (AMD EPYC).", "r²SCAN+rVV10 relaxation of a slab in our DFT code (186 atoms): 2,563 s on 16 vCPUs (AMD EPYC).", "r²SCAN+rVV10 single point of a slab in our DFT code (186 atoms): 2,259 s on 16 vCPUs (AMD EPYC).", "r²SCAN+rVV10 relaxation of a slab in our DFT code, 2 runs (90 to 96 atoms): 77 to 114 s each on 16 vCPUs (AMD EPYC, Intel Xeon).", "r²SCAN+rVV10 single point of a slab in our DFT code, 2 runs (90 to 96 atoms): 60 to 175 s each on 16 vCPUs (AMD EPYC, Intel Xeon)."]}